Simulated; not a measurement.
{"property": "ideal shear strength", "host": "AlAs", "host_structure": "zinc-blende", "load": "shear on (1 1 1) along [1 1 -2]", "hydrostatic_pressure_GPa": 4, "series": ["The ideal strength of zinc-blende AlAs in shear on (1 1 1) along [1 1 -2], by pressure"], "definition": "The crystal's (1 1 1) planes, whose normal is z, are sheared evenly towards [1 1 -2], which is x, with its atoms and the other five stresses relaxed. The pressure, which is negative in tension, is applied first and kept. Strains are from that state, and stresses are beyond it. The ideal strength is the first peak of the true stress against the engineering strain, along a path that keeps the cell's periodicity and the symmetry that the load leaves. It is an upper bound for a crystal with no defects, and real ones usually fail far below it.", "method": "r²SCAN, PBEsol and RPBE each relaxed the crystal and followed its own path, in VASP 6.6.1 (a patched build), in a cell of 2 atoms with 5,832 k-points and Gaussian smearing of 0.1 eV. All values are from plane waves to 600 eV and the PAW datasets Al and As_d. Stresses were corrected for the basis's Pulay stress. An optimiser of ours relaxed whatever the load's symmetry leaves free, until what was left should change the stress by about 1% or 0.02 GPa, though a point, even the peak, can be some 6% high where the crystal is about to give way. The highest point was then nudged, within that symmetry, and relaxed again more tightly. A fall of under 2% or 0.03 GPa isn't counted as a peak. The peak is the highest calculated point, so its strain can be off by half a step, and its stress can be about 2% low. HSE06 is a single point at r²SCAN's peak, on 125 k-points. Its stress is the slope of its energy along that path, with r²SCAN's change to the finer mesh added, so it only estimates its own peak. The runs had no spin, and at the highest stress a start from parallel moments found no lower state. r²SCAN's path was tested near its highest stress, and further back if it was unstable there. The test took the phonons by finite displacements (Phonopy), at the 16 wavevectors of a supercell of 32 atoms with 64 k-points, and long waves in every direction from the elastic constants under that stress. It misses instabilities at other wavevectors, and any that has healed by that strain. Wavevectors are in the conventional cell's reciprocal vectors. Gaps are those on the k-mesh. There is no spin–orbit coupling, zero-point motion or temperature.", "known_errors": "Values of this sort haven't been checked against measurements. In a sample of cases, a finer k-mesh with less smearing moved most peaks by under 1%, but several metals' by up to 7%. Where a curve pauses, the mesh can also decide whether that pause counts as the first peak, and so change the value severalfold. Single points in a second code, our DFT code, on the same structures gave most peak stresses within 2%, and all over 1 GPa within 6%. Where PBEsol's peak was estimated in the same way as HSE06's, as a test, it missed that functional's own by 1% at the median, but by over 10% in a few cases.", "peak_stress_GPa": {"r2SCAN": 5.85, "PBEsol": 3.97, "RPBE": 4.78, "HSE06": 5.6}, "agreement": "The methods span 1.88 GPa, or 37% of their mean size.", "strain_at_the_peak_percent": {"r2SCAN": 38.5, "PBEsol": 28.0, "RPBE": 31.5}, "how_the_path_ends": {"r2SCAN, PBEsol and RPBE": "The stress passes through a smooth peak."}, "earlier_instability": "In r²SCAN no tested phonon or long wave is clearly unstable at a strain of 31.5%, where the stress is 97% of its highest.", "unstrained_crystal": {"space_group": "F-43m (216)", "conventional_cell_to_which_the_indices_refer": {"r2SCAN": {"a_ang": 5.586}, "PBEsol": {"a_ang": 5.582}, "RPBE": {"a_ang": 5.662}}, "structure_r2SCAN": {"cell_ang": [[-1.14, 1.975, 3.225], [-1.14, -1.975, 3.225], [2.28, 0.0, 3.225]], "atoms_ang": ["Al 0.000 0.000 0.000", "As 0.000 0.000 2.419"]}}, "path_r2SCAN": {"columns": ["strain_percent", "stress_GPa", "enthalpy_meV_per_atom", "volume_change_percent", "strain_along_z_percent", "the_Al–As_bond_that_stretches_most_ang", "gap_eV"], "rows": ["0.0 | 0.0 | 0.0 | 0.0 | 0.0 | 2.419 | 1.73", "1.4 | 0.5 | 0.5 | 0.0 | 0.0 | 2.419 | 1.65", "3.5 | 1.18 | 2.9 | 0.0 | 0.0 | 2.419 | 1.52", "7.0 | 2.18 | 11.0 | -0.2 | 0.0 | 2.422 | 1.3", "10.5 | 3.03 | 23.7 | -0.4 | 0.0 | 2.425 | 1.09", "14.0 | 3.73 | 40.3 | -0.7 | -0.1 | 2.43 | 0.88", "17.5 | 4.29 | 60.0 | -1.1 | -0.2 | 2.435 | 0.67", "21.0 | 4.76 | 82.4 | -1.6 | -0.4 | 2.442 | 0.45", "24.5 | 5.14 | 107.0 | -2.2 | -0.7 | 2.448 | 0.22", "28.0 | 5.46 | 133.4 | -2.9 | -1.0 | 2.456 | 0.0", "31.5 | 5.7 | 161.2 | -3.7 | -1.4 | 2.464 | 0.0", "35.0 | 5.8 | 189.6 | -4.6 | -1.8 | 2.471 | 0.0", "38.5 | 5.85 | 218.3 | -5.6 | -2.3 | 2.478 | 0.0", "42.0 | 5.79 | 246.9 | -6.8 | -2.8 | 2.486 | 0.0", "45.5 | 5.58 | 274.2 | -8.0 | -3.3 | 2.493 | 0.0"]}, "tests_of_stability_r2SCAN": {"columns": ["strain_percent", "lowest_phonon", "stiffness_of_the_softest_long_wave_GPa"], "rows": ["31.5 | 2.19 THz at q = (0.5, 0, 0.5) | 4.9"]}, "path_PBEsol_strain_percent_and_stress_GPa": "0.0 0.0; 1.4 0.43; 3.5 1.01; 7.0 1.86; 10.5 2.55; 14.0 3.08; 17.5 3.49; 21.0 3.78; 24.5 3.96; 28.0 3.97; 31.5 3.88", "path_RPBE_strain_percent_and_stress_GPa": "0.0 0.0; 1.4 0.44; 3.5 1.06; 7.0 1.98; 10.5 2.74; 14.0 3.37; 17.5 3.87; 21.0 4.26; 24.5 4.56; 28.0 4.75; 31.5 4.78; 35.0 4.73; 38.5 4.55", "at_the_highest_stress_r2SCAN": {"space_group": "Cm (8)", "stresses_xx_yy_zz_yz_xz_xy_GPa_tension_positive": [0.01, 0.0, 0.0, 0.0, 5.85, 0.0], "bonds_in_the_cell_with_their_lengths_unstrained_and_here_ang": ["2 Al–As: 2.42 to 2.48", "2 Al–As: 2.42 to 2.41"], "structure": {"cell_ang": [[0.195, 2.077, 3.152], [0.195, -2.077, 3.152], [3.335, 0.0, 3.152]], "atoms_ang": ["Al -0.048 0.000 0.054", "As 0.980 0.000 2.310"]}}, "gaps_there_on_HSE06's_mesh_eV": {"HSE06": 0.0, "r2SCAN": 0.0}, "run_times": ["r²SCAN relaxation of the crystal, in VASP, 2 runs (2 atoms): 137 to 198 s each on 16 vCPUs (AMD EPYC).", "r²SCAN relaxations along the path, in VASP, 4 runs (2 atoms): 540 to 1,492 s each on 16 vCPUs (AMD EPYC, Intel Xeon).", "r²SCAN single point at the peak, and a trial of moments, in VASP (2 atoms): 589 s on 16 vCPUs (AMD EPYC).", "HSE06 single point at the peak, in VASP (2 atoms): 241 s on 32 vCPUs (AMD EPYC).", "r²SCAN single point at the peak, in VASP (2 atoms): 20 s on 16 vCPUs (Intel Xeon).", "r²SCAN phonons and stiffness of the unstrained crystal, in VASP (32 atoms): 2,181 s on 32 vCPUs (AMD EPYC).", "r²SCAN phonons and stiffness of the strained crystal, in VASP (32 atoms): 4,823 s on 32 vCPUs (Intel Xeon).", "PBEsol relaxation of the crystal, in VASP (2 atoms): 40 s on 16 vCPUs (AMD EPYC).", "PBEsol relaxations along the path, in VASP (2 atoms): 1,343 s on 16 vCPUs (AMD EPYC).", "RPBE relaxation of the crystal, in VASP (2 atoms): 26 s on 16 vCPUs (AMD EPYC).", "RPBE relaxations along the path, in VASP (2 atoms): 1,303 s on 16 vCPUs (AMD EPYC)."]}